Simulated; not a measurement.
{"reaction": "MgCp2 + N2H4 → Mg(NH2NH)Cp + CpH", "what": "Protolysis in the gas: the NH2NH of N2H4 takes the place of Cp on Mg, and that leaves with its H.", "abbreviations": {"CpH": "cyclopentadiene, C5H6", "Cp": "cyclopentadienyl, C5H5"}, "about": "One reaction of two uncharged molecules in the gas. The first is a precursor for atomic layer or chemical vapour deposition, a fragment of one or the product of its earlier exchanges, and the other a co-reactant, etchant, by-product or radical that it may meet. Such reactions run where doses overlap, and are only analogues of those on a surface. The reaction was listed by rule, so the same pair may react faster in another way, and its molecules may never have been made. Each is taken as a monomer, though some, such as BH3 and many of Al's, dimerise. Formulas show which atoms are joined, and no multiple bonds.", "method": {"program": "PySCF 2.15.1, in Gaussian basis sets with density fitting. Elements beyond Kr have scalar-relativistic core potentials, and lighter ones no relativity.", "search": "The learned potential OrbMol-v2 searched each molecule's shapes, conformers and spins. It sought the path from random guesses with the bonds half made, and by drawing the free molecules together, and followed each saddle down on both sides. Isomers of one complex are taken to interconvert freely.", "structures": "The lowest few forms of each molecule and the lowest path's saddles were relaxed in ωB97X-D3(BJ), in def2-TZVP with def2-SVP on C and H. So were that path's intermediates, and the reactants' complex and the deepest one where the potential binds them by over 34 kJ/mol, in one whole spin. That functional also gave the harmonic vibrations (by finite differences), the dipoles, the Mayer bond orders and the Hirshfeld charges, whose free atoms are spherical, spin-restricted Hartree–Fock ones.", "energies": "Single points on those structures in def2-TZVPD, with no counterpoise correction. ωB97M-V is the main method, and each molecule has the spin that is lowest in it. Open shells are unrestricted, and so is a singlet saddle, pair's complex or molecule with a partly filled d shell, where ωB97X-D3(BJ) finds that lower. Those states were tested for stability only in that functional, from which the others start. The d⁰ molecules of Cr, Ru and Os were tested too, unless a doubt says otherwise, but are taken as open shells only where all four functionals prefer that by 8 kJ/mol or more, since exact exchange favours it. Other singlet molecules are restricted and untested. r²SCAN has no exact exchange, and usually puts barriers too low. Spin–orbit coupling is left out, but for the levels of free O, OH and halogen atoms, which are from separate first-order PBE0 runs in our DFT code.", "CCSD(T)": "On restricted Hartree–Fock orbitals with a frozen core, in def2-TZVPP, plus MP2's change on going to def2-QZVPP. It isn't extrapolated to a complete basis. Transition metals' outer s and p shells, and the d shells of Ga to Br and In to I, are correlated in these valence bases with no counterpoise correction, which overbinds their saddles and complexes (by up to 26 kJ/mol, or 39%, in a few tests in MP2).", "thermal_terms": "Ideal gases at 1 bar, of rigid rotors with unscaled harmonic vibrations, each in one conformer. The entropy of modes under about 100 cm⁻¹ is damped by Grimme's formula. All the methods share these terms.", "rates": "Transition-state theory from the free reactants over each saddle, with Eckart's tunnelling. That is in series with their meeting, as hard spheres 5 Å across, and with the products' parting, by detailed balance with such a meeting (or for a single product, with its falling apart at kT/h). They're forward rates, in the limit of high pressure, with any complex in a steady state. An error of 10 kJ/mol changes one eightfold at 300 °C. The shared entropies' error can be tenfold too, and isn't in the spread."}, "known_errors": ["Against measurements on small molecules, ωB97M-V missed three of our five marks. Its reaction enthalpies are off by 7 kJ/mol on average (8%) in 27 cases with no transition metal, which passed, and by 20 (24%) in 14 with one, which missed. Its 16 rates of abstraction are off threefold on average, which passed. Its 12 other rates are off twentyfold, and their changes between like cases by 106%, which missed. The worst are its only two of transition metals: Ti(NMe2)4 with NH3 is ten million times too slow, for no known reason, and Fe(CO)4 with H2, which changes spin, 20,000 times too fast. Its 20 activation energies are off by 7 kJ/mol (42%), which missed. In that order CCSD(T), which lacks that Ti case, is off by 6%, 16%, elevenfold, eightfold and 21%. Four more cases have no calculated rate. Nearly all the rates are of silanes and germanes, and none is of Mo, W, Ru, Rh or Ir, nor of an exchange between centres, a silylation, an addition to an oxo or a transfer of O.", "In 47 random cases with a rate, most of them small, a separate search from other random starts gave one over ten times higher in 1 (2%), by 300,000 times, and over ten times lower in 2.", "DFT refines only the potential's lowest saddle for a stage, unless that fails. "], "molecules": {"MgCp2": {"spin": "singlet", "reacting_bonds": ["Mg–C 2.32 Å, order 0.27; summed over that group's 5 donor atoms, 1.33"], "charges_e": ["Mg +0.49"], "dipole_D": 0.0, "symmetry_number": 10}, "N2H4": {"spin": "singlet", "reacting_bonds": ["H–N 1.02 Å, order 0.99"], "dipole_D": 2.04, "symmetry_number": 2}, "Mg(NH2NH)Cp": {"spin": "singlet", "reacting_bonds": ["Mg–N 1.89 Å, order 0.73; summed over that group's 2 donor atoms, 1.02"], "charges_e": ["Mg +0.53"], "dipole_D": 2.18, "symmetry_number": 1}, "CpH": {"spin": "singlet", "reacting_bonds": ["H–C 1.11 Å, order 0.92"], "dipole_D": 0.49, "symmetry_number": 2}}, "reaction_enthalpy_at_298_K_kJ_mol": {"ωB97M-V": 80.0, "PW6B95-D3(BJ)": 87.2, "PBE0-D3(BJ)": 87.5, "r²SCAN-D4": 83.5, "CCSD(T)": 85.2, "range": "7.5 kJ/mol, 9% of their mean size", "signs": "agree"}, "of_which_zero_point_kJ_mol": -5.1, "ωB97M-V_reaction_free_energy_at_1_bar_kJ_mol": {"100 °C": 64.9, "200 °C": 60.7, "300 °C": 56.5, "400 °C": 52.2}, "paths": [{"whole_spin": "singlet", "tries": 204, "path": "The lowest found. A lower one may exist.", "stages": [{"saddle_between": "the reactants' complex and the products' complex, by descents on the potential, whose saddle is like this one", "imaginary_mode_cm-1": "572i", "enthalpy_over_the_free_reactants_at_298_K_kJ_mol": {"ωB97M-V": 67.5, "PW6B95-D3(BJ)": 68.5, "PBE0-D3(BJ)": 59.6, "r²SCAN-D4": 49.5, "range": "19.0 kJ/mol, 31% of their mean size", "signs": "agree"}, "of_which_zero_point_kJ_mol": -10.1, "entropy_at_298_K_J_mol_K": -149.9, "parting": ["Mg–C 2.54 Å, order 0.21; summed over that group's 5 donor atoms, 0.53", "H–N 1.59 Å, order 0.24"], "forming": ["Mg–N 1.99 Å, order 0.50; summed over that group's 2 donor atoms, 0.76", "H–C 1.24 Å, order 0.65"], "charge_on_the_first_reactants_atoms_e": 0.1, "structure_Å": "Mg 0.00 0.00 0.00; C -0.09 -2.06 1.16; H -0.35 -2.99 0.65; C -1.00 -1.17 1.79; H -2.08 -1.30 1.85; C -0.25 -0.09 2.34; H -0.66 0.75 2.90; C 1.12 -0.32 2.04; H 1.95 0.32 2.34; C 1.22 -1.53 1.31; H 2.14 -1.99 0.95; C 1.93 1.51 -0.68; H 2.71 0.88 -0.25; C 1.56 1.53 -2.00; H 1.95 0.88 -2.79; C 0.45 2.48 -2.16; H 0.27 3.00 -3.10; C 0.36 3.17 -0.86; H -0.35 3.97 -0.63; C 1.19 2.54 0.04; H 1.28 2.77 1.10; N -1.34 0.49 -1.38; H -0.47 1.68 -1.97; H -2.31 0.56 -1.65; N -0.73 -0.71 -1.95; H -1.34 -1.51 -1.90; H -0.46 -0.58 -2.92"}], "lowest_complexes_found": [{"what": "the reactants' complex", "enthalpy_over_the_free_reactants_at_298_K_kJ_mol": {"ωB97M-V": -41.9, "PW6B95-D3(BJ)": -40.8, "PBE0-D3(BJ)": -40.3, "r²SCAN-D4": -41.2, "range": "1.6 kJ/mol, 4% of their mean size", "signs": "agree"}, "entropy_at_298_K_J_mol_K": -137.3, "parting": ["Mg–C 2.36 Å, order 0.26; summed over that group's 5 donor atoms, 1.16", "H–N 1.01 Å, order 0.97"], "forming": ["Mg–N 2.21 Å, order 0.31; summed over that group's 2 donor atoms, 0.37", "H–C 2.59 Å, order 0.00"], "charge_on_the_first_reactants_atoms_e": -0.18}]}], "rates": {"°C": [100, 200, 300, 400], "log10_rate_constant_cm3_per_molecule_and_s": {"ωB97M-V": [-23.7, -21.6, -20.1, -19.0], "PW6B95-D3(BJ)": [-23.9, -21.7, -20.2, -19.1], "PBE0-D3(BJ)": [-22.6, -20.7, -19.4, -18.4], "r²SCAN-D4": [-21.2, -19.6, -18.5, -17.7], "range": [2.7, 2.1, 1.7, 1.4]}, "ωB97M-V_log10_chance_per_collision": [-14.4, -12.2, -10.8, -9.8], "ωB97M-V_limited_at_300_°C_by": "a saddle", "ωB97M-V_tunnelling_factor_at_the_highest_saddle": [1.0, 1.0, 1.0, 1.0]}, "run_times": ["search over shapes, conformers and spins, with the learned potential OrbMol-v2, 4 runs (6 to 21 atoms): 16 to 115 s each on 4 vCPUs (AMD EPYC, Intel Xeon).", "ωB97X-D3(BJ) relaxations and vibrations, and single points in four functionals, in PySCF, 2 runs (16 to 21 atoms): 707 to 1,475 s each on 8 vCPUs (AMD EPYC, Intel Xeon).", "ωB97X-D3(BJ) relaxations and vibrations, and single points in four functionals, in PySCF, 2 runs (6 to 11 atoms): 35 to 154 s each on 4 vCPUs (AMD EPYC).", "search for a reaction's path, with the learned potential OrbMol-v2, 2 runs (27 atoms): 1,202 to 1,600 s each on 16 vCPUs (AMD EPYC).", "ωB97X-D3(BJ) saddle search and vibrations, and single points in four functionals, in PySCF (27 atoms): 1,628 s on 16 vCPUs (AMD EPYC).", "ωB97X-D3(BJ) relaxation of a complex, its vibrations, and single points in four functionals, in PySCF (27 atoms): 1,975 s on 16 vCPUs (AMD EPYC).", "CCSD(T) in a triple-zeta basis, and MP2 in that and a quadruple-zeta one, in PySCF (21 atoms): 6,160 s on 32 vCPUs (Intel Xeon).", "CCSD(T) in a triple-zeta basis, and MP2 in that and a quadruple-zeta one, in PySCF (6 atoms): 22 s on 4 vCPUs (AMD EPYC).", "CCSD(T) in a triple-zeta basis, and MP2 in that and a quadruple-zeta one, in PySCF (16 atoms): 2,019 s on 16 vCPUs (Intel Xeon).", "CCSD(T) in a triple-zeta basis, and MP2 in that and a quadruple-zeta one, in PySCF (11 atoms): 295 s on 8 vCPUs (AMD EPYC)."]}